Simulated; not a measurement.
{"material": "Cmcm InBr(111) on P-3m1 Hf₂N₂S(0001)", "family": "junctions of semiconductors and insulators", "design": {"substrate": "Hf2N2S", "film": "InBr", "fit": 1}, "method": "One abrupt interface between two stoichiometric slabs in vacuum, at 0 K, with the film strained to the substrate. Indices are on the axes of each space group's standard setting. Each crystal was relaxed beforehand in r²SCAN+rVV10 in VASP. The learned potential PET-MAD ranked its faces and endings, and with D3 chose the arrangement, and but for magnetic metals and some other magnets set the film's thinning and inner displacements and each slab's far face, which DFT holds as they are. r²SCAN+rVV10 in our DFT code (PAW, 480 eV, dipole correction) relaxed up to 6 Å on each side of the interface, and the same atoms of each slab alone, for up to three pairs of endings. The values are those of the pair with the highest work of separation less the cost of its two cuts, which is the potential's less what the bare slabs gain in DFT. Band edges are those of the unstrained bulk crystals in HSE06, plus any spin–orbit shift from r²SCAN in VASP, lined up by the atoms' potentials in each slab's middle, and followed to the interface along any field there.", "check_against_measurements": {"summary": "The valence offsets were compared with published measurements on 103 pairs, whatever face was measured, and the conduction offsets on 40, many of them derived from measured gaps. They were 0.91 and 0.93 eV off (root mean square). Half of the valence offsets were within 0.38 eV, but 19 missed by over 1 eV, and the worst by 3.9 eV. Sorted afterwards, those with a face that is said to be made neutral by a partly filled plane, or with a warning of a field, did no better than predicting no change, and those with a gap of over 6 eV were about 1.2 eV off. The work and the dipole are unchecked. About a fifth of the library was added after this comparison: most of its magnets, ordered alloys and semimetals, every crystal of over 24 atoms, and those with Pr, Nd or a noble gas.", "properties": {"valence offset": {"bar": "missed, with a mean error in a change of 0.92 eV, against a bar of 0.35 and 1.76 for predicting no change", "least_change_taken_as_resolved": "0.95 eV"}, "conduction offset": {"bar": "missed, with a mean error in a change of 0.70 eV, against a bar of 0.35 and 1.42 for predicting no change", "least_change_taken_as_resolved": "0.95 eV"}}}, "known_limit": "Our DFT code often warns that a k-mesh, which is shifted off Γ, lacks the crystal's symmetry. For 107 bulk crystals with that warning, the HSE06 gaps were within 0.1 eV of VASP's. Its effect on the slabs is untested.", "warnings": ["Nothing tests how far the two crystals would react in time, or whether this interface could be grown. Other faces, endings or oxygen contents can give very different values."], "caution": "Some of these results are doubtful; see the notes after them.", "substrate": {"formula": "Hf2N2S", "space_group": "P-3m1", "lattice_lengths_A": [3.571, 3.571, 6.394], "face": "(0001)", "cells_in_the_ending": 1, "outer_planes_before_relaxing": "N, Hf at 0.4 Å, S at 2.3 Å", "on_the_relaxed_bare_face": "each element's outermost atom lies at a depth of 0.0 Å for N, 0.5 Å for Hf and 2.4 Å for S", "hse06_gap_eV": 1.75, "r2scan_rvv10_gap_without_spin_orbit_coupling_eV": 1.18, "spin_orbit_coupling_included": true, "bare_ionisation_energy_eV": 6.06, "bare_electron_affinity_eV": 4.31}, "film": {"formula": "InBr", "space_group": "Cmcm", "lattice_lengths_A": [4.499, 12.216, 4.54], "face": "(111)", "cells_in_the_ending": 1, "outer_planes_before_relaxing": "InBr, InBr at 0.8 Å", "on_the_relaxed_bare_face": "each element's outermost atom lies at a depth of 0.0 Å for In and 0.2 Å for Br", "note": "The lattice lengths are the unstrained crystal's, and the bare levels the strained film's.", "hse06_gap_eV": 1.31, "r2scan_rvv10_gap_without_spin_orbit_coupling_eV": 1.1, "spin_orbit_coupling_included": true, "bare_ionisation_energy_eV": 4.7, "bare_electron_affinity_eV": 3.39}, "fit": "2 cells of InBr(111) on 7 of Hf₂N₂S(0001), with [10-1] along [1-100], in 77.3 Å² and 204 atoms; the film is strained by −1.0% and −3.2% in the plane and +1.1% along its normal", "values": {"valence_offset_eV": 0.87, "conduction_offset_eV": 0.43, "work_of_separation_J_per_m2": 0.55, "shortest_distance_across_A": 2.38, "interface_dipole_eV": -0.49, "alignment": "staggered (type II), with the lower conduction edge in Hf₂N₂S and the higher valence edge in InBr"}, "standard_errors": {}, "definitions": {"valence_offset_eV": "The film's valence edge less the substrate's.", "conduction_offset_eV": "The film's conduction edge less the substrate's.", "work_of_separation_J_per_m2": "The energy to part the interface into two relaxed slabs, with the film still strained.", "shortest_distance_across_A": "The shortest distance between an atom of the substrate and one of the film.", "interface_dipole_eV": "How far joining raises the film's levels against the substrate's, from where a common vacuum level puts them."}, "search": ["the learned potential PET-MAD, with D3's dispersion, relaxed 32 placings, and has a work of separation of 0.53 J/m² for this one", "Hf₂N₂S ends, before relaxing and in one cell of its face, in N, Hf at 0.4 Å, S at 2.3 Å", "InBr ends, before relaxing and in one cell of its face, in InBr, InBr at 0.8 Å"], "other_endings": [], "bonding": "shortest distance across 2.38 Å (In–N, the film's atom first); contacts within 1.17 times their covalent radii and 0.7 Å of both atoms' shortest: In–N 1.3 per nm² at 2.38 Å, Br–Hf 3.9 per nm² at 2.82–2.94 Å, In–Hf 2.6 per nm² at 3.17–3.24 Å", "structure": {"cell_A": [[0.0, 6.185, 0.0], [-12.498, -3.092, 0.0], [0.0, 0.0, 64.0]], "symbols": "N Hf S Hf N N Hf S Hf N N Hf S Hf N N Hf S Hf N N Hf S Hf N N Hf S Hf N N Hf S Hf N N Hf S Hf N N Hf S Hf N N Hf S Hf N N Hf S Hf N N Hf S Hf N N Hf S Hf N N Hf S Hf N N Hf S Hf N N Hf S Hf N N Hf S Hf N N Hf S Hf N N Hf S Hf N N Hf S Hf N N Hf S Hf N N Hf S Hf N N Hf S Hf N N Hf S Hf N N Hf S Hf N N Hf S Hf N N Hf S Hf N N Hf S Hf N In Br Br In In Br Br In In Br Br In In Br Br In In Br Br In In Br Br In In Br Br In In Br Br In In Br Br In In Br Br In In Br Br In In Br Br In In Br Br In In Br Br In In Br Br In In Br Br In", "substrate_atoms": 140, "positions_from_the_learned_potential_A": [[-10.71, 2.06, 7.46], [-8.93, 1.03, 7.99], [-10.71, 0.0, 9.89], [-10.71, 2.06, 11.77], [-8.93, 1.03, 12.22], [-10.71, 2.06, 13.94], [-8.93, 1.03, 14.39], [-10.71, 0.0, 16.28], [-10.71, 2.06, 18.17], [-8.93, 1.03, 18.62], [-10.71, 2.06, 20.34], [-8.93, 1.03, 20.78], [-10.71, 0.0, 22.67], [-10.71, 2.06, 24.57], [-8.93, 1.03, 25.01], [-10.71, 2.06, 26.72], [-8.92, 1.04, 27.17], [-10.69, -0.01, 29.04], [-10.75, 2.07, 30.8], [-9.0, 1.07, 31.52], [-7.14, 2.06, 7.46], [-5.36, 1.03, 7.99], [-7.14, 0.0, 9.89], [-7.14, 2.06, 11.77], [-5.36, 1.03, 12.22], [-7.14, 2.06, 13.94], [-5.36, 1.03, 14.39], [-7.14, 0.0, 16.28], [-7.14, 2.06, 18.17], [-5.36, 1.03, 18.62], [-7.14, 2.06, 20.34], [-5.36, 1.03, 20.78], [-7.14, 0.0, 22.67], [-7.14, 2.06, 24.57], [-5.36, 1.03, 25.01], [-7.14, 2.06, 26.73], [-5.36, 1.03, 27.17], [-7.18, 0.02, 29.1], [-7.12, 2.07, 31.05], [-5.34, 0.99, 31.43], [-8.93, -1.03, 7.46], [-7.14, 4.12, 7.99], [-8.93, 3.1, 9.89], [-8.93, -1.03, 11.77], [-7.14, 4.12, 12.22], [-8.93, -1.03, 13.94], [-7.14, 4.12, 14.39], [-8.93, 3.09, 16.28], [-8.93, -1.03, 18.17], [-7.14, 4.12, 18.62], [-8.93, -1.03, 20.34], [-7.14, 4.12, 20.78], [-8.93, 3.09, 22.67], [-8.93, -1.03, 24.57], [-7.14, 4.12, 25.01], [-8.92, -1.03, 26.72], [-7.14, 4.12, 27.17], [-8.9, 3.1, 29.08], [-8.94, -1.06, 31.08], [-7.11, 4.14, 31.46], [-3.57, 2.06, 7.46], [-1.79, 1.03, 7.99], [-3.57, 0.0, 9.89], [-3.57, 2.06, 11.77], [-1.79, 1.03, 12.22], [-3.57, 2.06, 13.94], [-1.79, 1.03, 14.39], [-3.57, 0.0, 16.28], [-3.57, 2.06, 18.17], [-1.79, 1.03, 18.62], [-3.57, 2.06, 20.34], [-1.79, 1.03, 20.78], [-3.57, 0.0, 22.67], [-3.57, 2.06, 24.57], [-1.79, 1.03, 25.01], [-3.57, 2.06, 26.72], [-1.79, 1.03, 27.15], [-3.54, 0.02, 29.08], [-3.56, 2.01, 31.04], [-1.71, 0.99, 31.5], [-5.36, -1.03, 7.46], [-3.57, 4.12, 7.99], [-5.35, 3.1, 9.89], [-5.36, -1.03, 11.77], [-3.57, 4.12, 12.22], [-5.36, -1.03, 13.94], [-3.57, 4.12, 14.39], [-5.36, 3.09, 16.28], [-5.36, -1.03, 18.17], [-3.57, 4.12, 18.62], [-5.36, -1.03, 20.34], [-3.57, 4.12, 20.78], [-5.36, 3.09, 22.67], [-5.36, -1.03, 24.57], [-3.57, 4.12, 25.01], [-5.36, -1.03, 26.74], [-3.57, 4.12, 27.17], [-5.34, 3.06, 29.09], [-5.4, -1.01, 30.82], [-3.56, 4.15, 31.51], [-0.0, 2.06, 7.46], [-10.71, -2.06, 7.99], [-12.5, -3.09, 9.89], [-0.0, 2.06, 11.77], [-10.71, -2.06, 12.22], [-0.0, 2.06, 13.94], [-10.71, -2.06, 14.39], [0.0, 0.0, 16.28], [-0.0, 2.06, 18.17], [-10.71, -2.06, 18.62], [-0.0, 2.06, 20.34], [-10.71, -2.06, 20.78], [0.0, 0.0, 22.67], [-0.0, 2.06, 24.57], [-10.71, -2.06, 25.01], [-0.0, 2.06, 26.72], [-10.7, -2.06, 27.16], [-0.03, 6.17, 29.01], [-12.47, -1.03, 30.81], [-10.77, -2.1, 31.38], [-1.79, 5.16, 7.46], [-0.0, 4.12, 7.99], [-1.78, 3.1, 9.89], [-1.79, 5.15, 11.77], [-0.0, 4.12, 12.22], [-1.79, 5.15, 13.94], [-0.0, 4.12, 14.39], [-1.79, 3.09, 16.28], [-1.79, 5.15, 18.17], [-0.0, 4.12, 18.62], [-1.79, 5.15, 20.34], [-0.0, 4.12, 20.78], [-1.79, 3.09, 22.67], [-1.79, 5.15, 24.57], [-0.0, 4.12, 25.01], [-1.79, 5.14, 26.72], [-12.5, 1.03, 27.15], [-1.83, 3.08, 29.08], [-1.73, 5.13, 30.91], [-12.49, 1.01, 31.4], [-12.43, 3.11, 56.54], [-0.46, 2.99, 56.29], [-2.83, -0.09, 55.72], [-3.29, 3.02, 55.55], [-5.4, 1.55, 53.48], [-12.21, 3.1, 53.41], [-2.04, 3.11, 52.68], [-2.63, 0.01, 52.57], [-4.61, 4.71, 50.32], [-5.19, 1.63, 50.15], [-1.24, 0.09, 49.54], [-1.82, 3.19, 49.37], [-3.81, 1.59, 47.19], [-4.39, 4.7, 47.02], [-0.44, 3.15, 46.41], [-1.02, 0.07, 46.24], [-3.01, 4.66, 44.06], [-3.59, 1.58, 43.9], [-12.14, 3.13, 43.28], [-0.22, 3.13, 43.12], [-2.21, 1.54, 40.94], [-2.79, 4.65, 40.77], [-5.09, 1.55, 40.16], [-11.92, 3.11, 39.99], [-1.25, 4.64, 37.77], [-1.94, 1.44, 37.65], [-4.13, 4.42, 37.32], [-4.8, 1.47, 37.03], [-0.68, 1.5, 33.87], [-1.41, 4.97, 34.48], [-3.53, 1.89, 34.02], [-4.11, 4.67, 33.69], [-6.18, 4.66, 56.54], [-6.71, 1.45, 56.29], [-9.08, -1.64, 55.72], [-9.54, 1.48, 55.55], [-11.65, 0.01, 53.48], [-5.96, 4.65, 53.41], [-8.29, 1.56, 52.68], [-8.88, -1.54, 52.57], [-10.86, 3.16, 50.32], [-11.44, 0.09, 50.15], [-7.49, -1.46, 49.54], [-8.07, 1.64, 49.37], [-10.06, 0.05, 47.19], [-10.64, 3.15, 47.02], [-6.69, 1.61, 46.41], [-7.27, -1.48, 46.24], [-9.26, 3.11, 44.06], [-9.84, 0.03, 43.9], [-5.89, 4.67, 43.28], [-6.47, 1.59, 43.12], [-8.46, -0.01, 40.94], [-9.04, 3.1, 40.77], [-11.34, 0.01, 40.16], [-5.67, 4.65, 39.99], [-7.84, 3.25, 37.73], [-8.49, 0.36, 37.8], [-10.66, 3.4, 37.1], [-11.21, 0.1, 36.31], [-6.64, -0.87, 35.35], [-7.06, 1.98, 34.1], [-9.2, -1.27, 33.91], [-9.82, 1.58, 33.75]], "relaxed_positions_A": [[-10.71, 2.06, 7.46], [-8.93, 1.03, 7.99], [-10.71, 0.0, 9.89], [-10.71, 2.06, 11.77], [-8.93, 1.03, 12.22], [-10.71, 2.06, 13.94], [-8.93, 1.03, 14.39], [-10.71, 0.0, 16.28], [-10.71, 2.06, 18.17], [-8.93, 1.03, 18.62], [-10.71, 2.06, 20.34], [-8.93, 1.03, 20.78], [-10.71, 0.0, 22.67], [-10.71, 2.06, 24.57], [-8.93, 1.03, 25.01], [-10.71, 2.06, 26.73], [-8.92, 1.03, 27.17], [-10.7, -0.02, 29.04], [-10.74, 2.06, 30.82], [-9.0, 1.08, 31.5], [-7.14, 2.06, 7.46], [-5.36, 1.03, 7.99], [-7.14, 0.0, 9.89], [-7.14, 2.06, 11.77], [-5.36, 1.03, 12.22], [-7.14, 2.06, 13.94], [-5.36, 1.03, 14.39], [-7.14, 0.0, 16.28], [-7.14, 2.06, 18.17], [-5.36, 1.03, 18.62], [-7.14, 2.06, 20.34], [-5.36, 1.03, 20.78], [-7.14, 0.0, 22.67], [-7.14, 2.06, 24.57], [-5.36, 1.03, 25.01], [-7.14, 2.06, 26.73], [-5.36, 1.04, 27.18], [-7.17, 0.02, 29.1], [-7.13, 2.08, 31.12], [-5.34, 0.99, 31.44], [-8.93, -1.03, 7.46], [-7.14, 4.12, 7.99], [-8.93, 3.1, 9.89], [-8.93, -1.03, 11.77], [-7.14, 4.12, 12.22], [-8.93, -1.03, 13.94], [-7.14, 4.12, 14.39], [-8.93, 3.09, 16.28], [-8.93, -1.03, 18.17], [-7.14, 4.12, 18.62], [-8.93, -1.03, 20.34], [-7.14, 4.12, 20.78], [-8.93, 3.09, 22.67], [-8.93, -1.03, 24.57], [-7.14, 4.12, 25.01], [-8.92, -1.03, 26.72], [-7.14, 4.12, 27.19], [-8.91, 3.11, 29.08], [-8.94, -1.04, 31.11], [-7.11, 4.16, 31.47], [-3.57, 2.06, 7.46], [-1.79, 1.03, 7.99], [-3.57, 0.0, 9.89], [-3.57, 2.06, 11.77], [-1.79, 1.03, 12.22], [-3.57, 2.06, 13.94], [-1.79, 1.03, 14.39], [-3.57, 0.0, 16.28], [-3.57, 2.06, 18.17], [-1.79, 1.03, 18.62], [-3.57, 2.06, 20.34], [-1.79, 1.03, 20.78], [-3.57, 0.0, 22.67], [-3.57, 2.06, 24.57], [-1.79, 1.03, 25.01], [-3.57, 2.06, 26.73], [-1.79, 1.03, 27.16], [-3.53, 0.02, 29.09], [-3.55, 2.03, 31.1], [-1.7, 1.0, 31.5], [-5.36, -1.03, 7.46], [-3.57, 4.12, 7.99], [-5.35, 3.1, 9.89], [-5.36, -1.03, 11.77], [-3.57, 4.12, 12.22], [-5.36, -1.03, 13.94], [-3.57, 4.12, 14.39], [-5.36, 3.09, 16.28], [-5.36, -1.03, 18.17], [-3.57, 4.12, 18.62], [-5.36, -1.03, 20.34], [-3.57, 4.12, 20.78], [-5.36, 3.09, 22.67], [-5.36, -1.03, 24.57], [-3.57, 4.12, 25.01], [-5.36, -1.03, 26.74], [-3.58, 4.12, 27.18], [-5.34, 3.07, 29.1], [-5.4, -1.01, 30.85], [-3.56, 4.16, 31.52], [-0.0, 2.06, 7.46], [-10.71, -2.06, 7.99], [-12.5, -3.09, 9.89], [-0.0, 2.06, 11.77], [-10.71, -2.06, 12.22], [0.0, 2.06, 13.94], [-10.71, -2.06, 14.39], [0.0, 0.0, 16.28], [0.0, 2.06, 18.17], [-10.71, -2.06, 18.62], [0.0, 2.06, 20.34], [-10.71, -2.06, 20.78], [0.0, 0.0, 22.67], [0.0, 2.06, 24.57], [-10.71, -2.06, 25.01], [-0.0, 2.06, 26.73], [-10.7, -2.06, 27.17], [-0.03, 6.17, 29.03], [-12.47, -1.04, 30.83], [-10.77, -2.11, 31.39], [-1.79, 5.16, 7.46], [-0.0, 4.12, 7.99], [-1.78, 3.1, 9.89], [-1.79, 5.15, 11.77], [0.0, 4.12, 12.22], [-1.79, 5.15, 13.94], [0.0, 4.12, 14.39], [-1.79, 3.09, 16.28], [-1.79, 5.15, 18.17], [0.0, 4.12, 18.62], [-1.79, 5.15, 20.34], [0.0, 4.12, 20.78], [-1.79, 3.09, 22.67], [-1.79, 5.15, 24.57], [0.0, 4.12, 25.01], [-1.79, 5.15, 26.72], [-12.5, 1.03, 27.16], [-1.82, 3.09, 29.09], [-1.73, 5.13, 30.94], [-12.47, 1.0, 31.41], [-12.45, 3.18, 56.55], [-0.49, 3.06, 56.31], [-2.86, -0.02, 55.73], [-3.31, 3.09, 55.56], [-5.43, 1.62, 53.49], [-12.23, 3.17, 53.42], [-2.06, 3.18, 52.69], [-2.65, 0.08, 52.58], [-4.64, 4.78, 50.33], [-5.21, 1.7, 50.16], [-1.27, 0.16, 49.55], [-1.85, 3.26, 49.38], [-3.84, 1.66, 47.2], [-4.41, 4.77, 47.03], [-0.47, 3.22, 46.42], [-1.05, 0.14, 46.26], [-3.03, 4.73, 44.07], [-3.61, 1.65, 43.91], [-12.16, 3.2, 43.3], [-0.25, 3.2, 43.13], [-2.23, 1.61, 40.95], [-2.81, 4.72, 40.78], [-5.11, 1.62, 40.17], [-11.94, 3.18, 40.0], [-1.3, 4.67, 37.86], [-1.95, 1.41, 37.57], [-4.12, 4.4, 37.28], [-4.85, 1.46, 37.01], [-0.61, 1.52, 33.96], [-1.43, 4.96, 34.42], [-3.52, 1.92, 34.0], [-4.15, 4.73, 33.75], [-6.2, 4.73, 56.55], [-6.74, 1.52, 56.31], [-9.11, -1.57, 55.73], [-9.56, 1.55, 55.56], [-11.67, 0.08, 53.49], [-5.98, 4.72, 53.42], [-8.31, 1.63, 52.69], [-8.9, -1.47, 52.58], [-10.88, 3.23, 50.33], [-11.46, 0.16, 50.16], [-7.52, -1.39, 49.55], [-8.1, 1.71, 49.38], [-10.08, 0.12, 47.2], [-10.66, 3.22, 47.03], [-6.71, 1.68, 46.42], [-7.3, -1.41, 46.26], [-9.28, 3.18, 44.07], [-9.86, 0.1, 43.91], [-5.91, 4.74, 43.3], [-6.5, 1.66, 43.13], [-8.48, 0.06, 40.95], [-9.06, 3.17, 40.78], [-11.36, 0.08, 40.17], [-5.69, 4.72, 40.0], [-7.82, 3.23, 37.84], [-8.51, 0.33, 37.82], [-10.64, 3.36, 37.13], [-11.26, 0.07, 36.54], [-6.71, -0.95, 35.42], [-7.09, 2.01, 34.06], [-9.25, -1.19, 33.91], [-9.93, 1.7, 33.87]], "largest_force_eV_per_A": 0.02}, "notes_on_the_results": {"warnings": ["The joined cell has rearranged, moving an atom of In in InBr by 1.5 Å, and another search could end elsewhere."]}, "run_times": ["structure search with the learned potential PET-MAD and D3 (204 atoms): 393 s on 16 vCPUs (AMD EPYC).", "r²SCAN+rVV10 potentials and edges of a bulk crystal in our DFT code, 2 runs (4 to 5 atoms): 5 to 7 s each on 16 vCPUs (AMD EPYC).", "HSE06 band edges of a bulk crystal in our DFT code, 2 runs (4 to 5 atoms): 7 to 8 s each on 16 vCPUs (AMD EPYC).", "r²SCAN+rVV10 relaxation of a slab in our DFT code, 3 runs (64 to 204 atoms): 84 to 3,542 s each on 16 vCPUs (Intel Xeon).", "r²SCAN+rVV10 single point of a slab in our DFT code, 3 runs (64 to 204 atoms): 69 to 578 s each on 16 vCPUs (AMD EPYC, Intel Xeon)."]}